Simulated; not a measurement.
{"formula": "Ti3N2", "space_group": "R-3m", "property": "Bader charges", "method": {"name": "r²SCAN, with Bader's analysis of the density", "program": "our DFT code", "known_error": "In our tests on over 100 crystals, our DFT code's and VASP's mean charges of an element differed by 0.01 e in the median, and by about 0.3 e at most, in perchlorates, where our DFT code's match a calculation with all the electrons."}, "notes": ["Sites are numbered by element in the order of the structure's list, and are given only where an element's atoms differ by 0.05 e or more.", "A Bader charge is not an oxidation state: in a salt it's usually smaller, and in an alloy it also counts how the atoms share the space.", "Our own script averages the atoms' charges, and gives any maximum of the density on a bond between two like atoms of a non-metal or metalloid to those atoms.", "Electrons between the atoms, as in an electride, count as an atom's unless the density has a maximum there."], "values": {"mean_charges_e": {"Ti": 1.22, "N": -1.84}, "charges_of_unlike_sites_e": {"Ti1": 1.8, "Ti2": 0.94}, "mean_basin_volumes_Å3": {"Ti": 11.1, "N": 11.3}}, "structure": {"cell": {"a": 2.997, "c": 21.503}, "sites": [["Ti", "3a", 0, 0, 0], ["Ti", "6c", 0, 0, 0.2221], ["N", "6c", 0, 0, 0.391]], "relaxed_in": "r²SCAN", "starting_structure": "a guess, made by putting other elements into another crystal's structure, and relaxing or resizing it with learned potentials"}, "ground_state": {"method": "r²SCAN", "program": "our DFT code", "energy_above_hull_meV_per_atom": 10, "magnetic_order": "none"}, "run_times": {"this_property": ["Our DFT code, r²SCAN single point with Bader charges (5 atoms, 2,000 k-points): 13 s on 4 vCPUs (AMD EPYC)."]}}